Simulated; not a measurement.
{"formula": "CsCu2F7", "space_group": "C2/c", "property": "effective masses", "method": {"name": "r²SCAN without spin–orbit coupling or phonons, as the bare bands' conductivity masses, averaged over each edge's carriers at 300 K", "program": "The DFT code and BoltzTraP2 26.3.1"}, "notes": ["A carrier's mass is the harmonic mean over directions.", "The distance to the next band is the least at one k-point, among the states within 0.1 eV of the edge.", "A density-of-states mass gives the effective density of states at 300 K, and can lie under the conductivity mass where a band isn't parabolic.", "Values are capped at 50 mₑ. A heavier mass is only rough, and the interpolation's noise can make it far too light.", "Coordinates of k are in the reciprocal axes of the conventional cell.", "The remaining notes are on the crystal's structure and ground state.", "In our tests on oxides and fluorides of Cu or Ag that is beyond divalent, the gap in r²SCAN was typically 45 to 65% narrower than HSE06's, which may itself be too wide."], "caution": "Some of these results are doubtful; see the notes after them.", "structure": {"cell": {"a": 10.828, "b": 10.242, "c": 6.382, "beta": 119.38}, "sites": [["Cs", "4e", 0, 0.1935, 0.25], ["Cu", "8f", 0.1774, 0.3922, 0.8717], ["F", "4e", 0, 0.6806, 0.25], ["F", "8f", 0.1271, 0.4753, 0.4859], ["F", "8f", 0.1529, 0.0453, 0.0131], ["F", "8f", 0.2285, 0.2517, 0.7733]], "relaxed_in": "r²SCAN", "starting_structure": "a guess, made by putting other elements into another crystal's structure, and relaxing or resizing it with learned potentials"}, "values": {"electron_mass_mₑ": 27, "electron_masses_by_direction_mₑ": {"along a": 16, "normal to the ab plane": 27, "along b": "over 50"}, "electron_density_of_states_mass_mₑ": 23, "effective_density_of_conduction_states_at_300_K_per_cm3": 2.8e+21, "conduction_bottom_at": "near k = (0.57, 0.1, 0.01)", "distance_to_the_next_conduction_band_eV": 0.0, "hole_mass_mₑ": 9.3, "hole_masses_by_direction_mₑ": {"along b": 7.3, "at 2° from c": 8.6, "at 2° from the normal to the bc plane": 14}, "hole_density_of_states_mass_mₑ": 8.1, "effective_density_of_valence_states_at_300_K_per_cm3": 5.7e+20, "valence_top_at": "Γ", "distance_to_the_next_valence_band_eV": 0.0}, "ground_state": {"method": "r²SCAN", "program": "dft", "energy_above_hull_meV_per_atom": 66, "magnetic_order": "none"}, "notes_on_the_results": {"notes": ["Electrons, whose edge lies at a point near k = (0.57, 0.1, 0.01): 16.5 mₑ along a, 26.6 normal to the ab plane and 69 along b, with a harmonic mean of 26.6. Their density-of-states mass, with all bands and valleys, is 23.3 mₑ. At the edge's own wavevector, the next band lies 0.12 eV higher. Among the states within 0.1 eV of the edge, that vertical distance falls to zero.", "HSE06 puts the conduction bottom at zone-boundary point k = (0.5, 0.5, 0), so the electrons' masses may differ from these.", "The gap of these bands, 1.17 eV, is well under HSE06's with spin–orbit coupling, 3.33, but HSE06 can overstate the gaps of such compounds, so either may be the nearer."], "on_the_method": {"known_error": "We have no test on bands as narrow as its electrons' and holes', whose masses depend strongly on the functional, and whose real carriers often hop as small polarons."}}, "run_times": {"this_property": ["r²SCAN single point with band energies, 4 runs (20 atoms, 36 k-points): from 14 s (bands at 54 k-points) to 32 s (bands at 320 k-points) on 16 vCPUs (Intel Xeon), summing to 1.8 min.", "r²SCAN single point with band energies, 2 runs (20 atoms, 36 k-points): 17 s (bands at 1 k-point) and 29 s (bands at 20 k-points) on 4 vCPUs (Intel Xeon).", "BoltzTraP2, band interpolation and Boltzmann transport (20 atoms, 9 bands, 333 irreducible k-points): 4 s on 4 vCPUs (AMD EPYC).", "Together these used 31 vCPU-minutes."]}}